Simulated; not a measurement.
{"formula": "CuNiMn4Se8", "space_group": "F-43m", "property": "magnetic ground state among collinear orders", "method": {"name": "r²SCAN", "program": "dft", "known_error": "On metals of V to Ni other than oxides and halides in our tests, it told rightly whether a magnet has a net moment or is an antiferromagnet in 82 of 96, made strong magnets' net moments 14% too large on average, and gave moments to 13 of 22 that have no magnetic order. Its competing phases and elements may have used any of our builds. Put on one zero, their energies agreed within 0.13 meV per atom in nine of ten, but about one magnetic run in fifty ended in another state."}, "notes": ["The moments are spins alone, and a site's is that within a sphere whose radius is about 0.4 of its atom's shortest bond.", "A label such as Se1 counts that element's sites, in the structure's order.", "The polarisation is averaged over about 0.1 eV.", "Moments that are too large can reverse the polarisation's sign, as they do in iron.", "In our tests r²SCAN made most magnetic metals' net moments too large, a few by over half. A weak moment can be several times too large, and even a large one may not be real.", "Without a U, r²SCAN can turn an insulating sulfide or selenide with moments into a metal, as r²SCAN did GaV₄S₈ in our tests, though most such metals had no gap in HSE06 either."], "caution": "Some of these results are doubtful; see the notes after them.", "structure": {"cell": {"a": 10.426}, "sites": [["Cu", "4a", 0, 0, 0], ["Ni", "4c", 0.25, 0.25, 0.25], ["Mn", "16e", 0.6252, 0.6252, 0.6252], ["Se", "16e", 0.3796, 0.3796, 0.3796], ["Se", "16e", 0.8689, 0.8689, 0.8689]], "relaxed_in": "r²SCAN", "starting_structure": "a guess, made by putting other elements into another crystal's structure, and relaxing or resizing it with learned potentials"}, "values": {"magnetic_order": "ferrimagnetic", "kind_of_order_is_decided_in_this_method": true, "net_moment_μB_per_formula_unit": 13.01, "magnetisation_T": 0.54, "site_moments_μB": {"Cu": -0.18, "Ni": -1.08, "Mn": 3.77, "Se1": -0.15, "Se2": -0.13}, "spin_polarisation_at_fermi_level_percent": 97, "list_of_orders": [{"order": "parallel spins on Mn with Ni opposed", "energy_meV_per_magnetic_atom": 0}, {"order": "spins opposed in 1/4 of the Mn–Mn pairs at 3.69 Å and half at 6.38 Å", "energy_meV_per_magnetic_atom": 64}, {"order": "spins opposed in 2/3 of the Mn–Mn pairs at 3.69 Å and 2/3 at 6.38 Å (0.5 μB on Ni)", "energy_meV_per_magnetic_atom": 93}, {"order": "spins opposed in 1/3 of the Mn–Mn pairs at 3.69 Å and 2/3 at 6.38 Å (0.3 μB on Ni)", "energy_meV_per_magnetic_atom": 93}]}, "ground_state": {"method": "r²SCAN", "program": "dft", "energy_above_hull_meV_per_atom": 10}, "notes_on_the_results": {"notes": ["By their coarse meshes of k-points, the list's energies can be several meV off.", "Spins are parallel out to 3.69 Å, and opposed in all of the Mn–Ni pairs at 4.32 Å.", "This is the lowest state found from 12 collinear starts. The list's distances and energies, per Ni or Mn atom, are from rougher runs with fewer k-points, on the structure relaxed from parallel spins. With the two compared states relaxed and with the full k-points, the best other state whose large spins aren't parallel lies 63 meV per Ni or Mn atom higher. The list leaves out further states, from +93 up.", "The minority spin has a gap of 0.48 eV, with the Fermi level within 0.05 eV of its lower edge."]}}